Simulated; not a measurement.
{"formula": "Sr6Au5As", "space_group": "Immm", "property": "Bader charges", "method": {"name": "r²SCAN, with Bader's analysis of the density", "program": "our DFT code", "known_error": "In our tests on over 100 crystals, our DFT code's and VASP's mean charges of an element differed by 0.01 e in the median, and by about 0.3 e at most, in perchlorates, where our DFT code's match a calculation with all the electrons."}, "notes": ["Sites are numbered by element in the order of the structure's list, and are given only where an element's atoms differ by 0.05 e or more.", "A Bader charge is not an oxidation state: in a salt it's usually smaller, and in an alloy it also counts how the atoms share the space.", "Our own script averages the atoms' charges, and gives any maximum of the density on a bond between two like atoms of a non-metal or metalloid to those atoms.", "Electrons between the atoms, as in an electride, count as an atom's unless the density has a maximum there.", "The values leave out spin–orbit coupling."], "structure": {"cell": {"a": 5.35, "b": 7.63, "c": 16.296}, "sites": [["Sr", "4g", 0, 0.2571, 0], ["Sr", "8l", 0, 0.2464, 0.3366], ["Au", "2b", 0, 0.5, 0.5], ["Au", "4i", 0, 0, 0.1657], ["Au", "4j", 0.5, 0, 0.3225], ["As", "2c", 0.5, 0.5, 0]], "relaxed_in": "r²SCAN", "starting_structure": "a guess, made by putting other elements into a known structure and scaling its cell"}, "values": {"mean_charges_e": {"Sr": 1.37, "Au": -1.3, "As": -1.77}, "charges_of_unlike_sites_e": {"Au1": -1.29, "Au2": -1.33, "Au3": -1.27}, "mean_basin_volumes_Å3": {"Sr": 19.5, "Au": 35.6, "As": 37.5}}, "ground_state": {"method": "r²SCAN", "program": "our DFT code", "energy_above_hull_meV_per_atom": 63, "magnetic_order": "none"}, "run_times": {"this_property": ["Our DFT code, r²SCAN single point with Bader charges (12 atoms, 243 k-points): 44 s on 4 vCPUs (AMD EPYC)."]}}